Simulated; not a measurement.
{"formula": "At4Cl", "space_group": "P1", "property": "Bader charges", "method": {"name": "r²SCAN+rVV10, with Bader's analysis of the density", "program": "our DFT code", "known_error": "In our tests on over 100 crystals, our DFT code's and VASP's mean charges of an element differed by 0.01 e in the median, and by about 0.3 e at most, in perchlorates, where our DFT code's match a calculation with all the electrons."}, "notes": ["Sites are numbered by element in the order of the structure's list, and are given only where an element's atoms differ by 0.05 e or more.", "A Bader charge is not an oxidation state: in a salt it's usually smaller, and in an alloy it also counts how the atoms share the space.", "Our own script averages the atoms' charges, and gives any maximum of the density on a bond between two like atoms of a non-metal or metalloid to those atoms.", "The values leave out spin–orbit coupling.", "The remaining notes are on the crystal's structure and ground state.", "Nearly all the compounds of At from which the hull is built are copies of like elements' compounds, so a missing competing phase is likelier than usual.", "Spin–orbit coupling, left out unless a result names it, is strong in At. In our r²SCAN tests it raised four astatides' formation energies by 0.2 eV per At atom, lowered KAtF₄'s by as much, and narrowed the astatides' gaps by up to 0.9 eV.", "The ground state's two gaps alone don't show whether spin–orbit coupling has inverted the bands.", "The gap in r²SCAN+rVV10 is typically 20 to 30% too narrow, by our tests.", "With spin–orbit coupling a gap in r²SCAN+rVV10 is usually too narrow, unless the bands are inverted, so it needn't be nearer the real one than the gap without."], "caution": "The crystal's structure or ground state is in some doubt; see the notes after the results.", "structure": {"cell": {"a": 6.224, "b": 7.375, "c": 10.774, "alpha": 82.33, "beta": 88.28, "gamma": 88.9}, "sites": [["At", "1a", 0, 0, 0], ["At", "1a", -0.0075, 0.466, 0.8632], ["At", "1a", 0.047, 0.8616, 0.7353], ["At", "1a", 0.1546, 0.2365, 0.5482], ["At", "1a", 0.21, 0.5345, 0.2183], ["At", "1a", 0.4126, 0.7889, 0.3834], ["At", "1a", 0.5937, 0.513, 0.0416], ["At", "1a", 0.7801, 0.4863, 0.4802], ["Cl", "1a", 0.5877, 0.9936, 0.5324], ["Cl", "1a", 0.949, 0.0775, 0.2236]], "relaxed_in": "r²SCAN+rVV10", "starting_structure": "a guess, made by putting other elements into another crystal's structure, with its cell estimated from like compounds, by learned potentials and a fit to DFT's volumes"}, "values": {"mean_charges_e": {"At": 0.13, "Cl": -0.52}, "charges_of_unlike_sites_e": {"At1": 0.34, "At2": 0.02, "At3": 0.12, "At4": 0.07, "At5": 0.04, "At6": 0.39, "At7": 0.04, "At8": 0.04}, "mean_basin_volumes_Å3": {"At": 47.0, "Cl": 34.3}}, "ground_state": {"method": "r²SCAN+rVV10", "program": "our DFT code", "energy_above_hull_meV_per_atom": 62, "magnetic_order": "none"}, "notes_on_the_results": {"notes": ["The basins leave out 9% of the cell, where the density is under 0.001 electrons per bohr³.", "The remaining notes are on the crystal's structure and ground state.", "The crystal's relaxation moved far from the starting structure."]}, "run_times": {"this_property": ["Our DFT code, r²SCAN+rVV10 single point with Bader charges (10 atoms, 80 k-points): 35 s on 16 vCPUs (Intel Xeon)."]}}